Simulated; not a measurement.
{"property": "segregation of a dopant, solute or vacancy to a planar fault", "host": "Ru", "host_structure": "hcp", "fault": "top of the slip by 1/3[1 -1 0 0] on (0 0 0 1)", "guest": "Cd on a site of Ru", "series": ["Guests on sites of Ru at the top of the slip by 1/3[1 -1 0 0] on (0 0 0 1) in hcp Ru"], "definition": "A segregation energy is that of the cell with the guest at a site, less that with it at the reference, 9.7 Å from the fault's middle. A negative one means that the fault binds the guest. The crystal has slipped by 0.56 of the vector, where its energy is highest, so a negative one lowers the barrier to slip.", "method": "r²SCAN, with plane waves and PAW, in a fixed periodic cell of 120 sites, in which the faults lie 21 Å apart and the guest 9.4 Å from its images. The learned potential PET-MAD, which knows no charge, relaxed 15 starts, with the guest or its neighbours pushed off each site. r²SCAN relaxed every atom, from each ideal site, keeping each start's symmetry, with each atomic plane's centre held sideways. The plane waves faded out smoothly about a cutoff of 450 eV, with Gaussian smearing of 0.2 eV, and energies are taken to zero width. It was relaxed on 4×4×1 k-points, and its energy is on 7×7×2. The DFT code's search for lower electronic states ran on each final structure, on the coarser mesh, and included magnetic ones. PBEsol and RPBE repeated the main sites as single points on r²SCAN's structures, at 360 and 360 eV. The structures were scaled by 0.996 for PBEsol and 1.011 for RPBE, which brings the pure host to that functional's own volume. There is no spin–orbit coupling, and no vibration or temperature. Neighbours are listed out to 3.22 Å, or to 1.22 times the nearest one's distance if that is more.", "known_errors": "These segregation energies haven't been checked against measurements. Wider or longer cells, or denser k-meshes, moved the energies of ten substitutional solutes in nonmagnetic elemental metals by 0.005 eV (5%) on average, and at most by 0.02. Larger cells weren't tried in compounds. A search with three times the starts and no symmetry changed one of 13 cases drawn at random, none of them an interstitial, by over 0.01 eV. That was Ni in TiN, by 0.06, which can leave its site in several directions. A metal's expansion is an estimate, corrected by the finer mesh's stress and a guessed stiffness, and can differ by 0.05 Å from its relaxed structure's.", "doubts": ["Some of these results are doubtful; see the notes after them."], "segregation_energy_on_the_site_nearest_the_fault's_middle_eV": {"r2SCAN": -0.866, "PBEsol": -0.836, "RPBE": -0.815}, "agreement": "The methods agree on the sign. They span 0.051, or 6% of their mean size.", "sites": [{"height_ang": -1.15, "segregation_energy_eV": {"r2SCAN": -0.866, "PBEsol": -0.836, "RPBE": -0.815}, "r2SCAN": {"without_the_guest": {"neighbours_ang": "3 Ru at 2.618, 2 Ru at 2.673, 6 Ru at 2.704, 1 Ru at 3.219", "bader_charge_e": -0.02}, "neighbours_ang": "2 Ru at 2.693, 2 Ru at 2.745, 1 Ru at 2.767, 2 Ru at 2.790, 4 Ru at 2.798, 1 Ru at 3.164, 1 Ru at 3.244", "move_off_the_site_ang": 0.1, "bader_charge_e": 0.25, "segregation_on_the_coarser_mesh_eV": -0.821}}, {"height_ang": -3.25, "segregation_energy_eV": {"r2SCAN": 0.097, "PBEsol": 0.113, "RPBE": 0.087}, "r2SCAN": {"without_the_guest": {"neighbours_ang": "3 Ru at 2.618, 3 Ru at 2.633, 6 Ru at 2.704", "bader_charge_e": 0.02}, "neighbours_ang": "2 Ru at 2.727, 2 Ru at 2.740, 4 Ru at 2.749, 4 Ru at 2.759", "move_off_the_site_ang": 0.07, "bader_charge_e": 0.27, "segregation_on_the_coarser_mesh_eV": 0.11}}, {"height_ang": -5.37, "segregation_energy_eV": {"r2SCAN": 0.033}, "r2SCAN": {"without_the_guest": {"neighbours_ang": "3 Ru at 2.633, 3 Ru at 2.654, 6 Ru at 2.704", "bader_charge_e": 0.0}, "neighbours_ang": "4 Ru at 2.718, 2 Ru at 2.724, 2 Ru at 2.753, 4 Ru at 2.760", "move_off_the_site_ang": 0.03, "bader_charge_e": 0.25, "segregation_on_the_coarser_mesh_eV": 0.07}}, {"height_ang": -7.52, "segregation_energy_eV": {"r2SCAN": -0.133}, "r2SCAN": {"without_the_guest": {"neighbours_ang": "3 Ru at 2.643, 3 Ru at 2.654, 6 Ru at 2.704", "bader_charge_e": -0.01}, "neighbours_ang": "6 Ru at 2.725, 6 Ru at 2.761", "move_off_the_site_ang": 0.01, "bader_charge_e": 0.25, "segregation_on_the_coarser_mesh_eV": -0.124}}, {"height_ang": 9.65, "role": "the reference", "stands_at_eV": 0.0, "r2SCAN": {"without_the_guest": {"neighbours_ang": "3 Ru at 2.636, 3 Ru at 2.643, 6 Ru at 2.704", "bader_charge_e": 0.0}, "neighbours_ang": "6 Ru at 2.722, 6 Ru at 2.754", "move_off_the_site_ang": 0.01, "bader_charge_e": 0.26}}], "change_in_the_fault's_energy_for_each_percent_of_those_sites_mJ_per_m2": {"about": "It's an estimate for dilute guests spread at random, with no segregation. One part sums the energies on the 6 atomic planes of Ru nearest the fault, and is uncertain by about 20.2, from the reference alone. The other is from the fault's own stress, as each per cent changes the lattice by +0.117%, taken as alike along all axes.", "r2SCAN": -36.2, "its_parts": {"from_the_sites": -37.3, "from_the_lattice": 1.1}}, "relaxation_volume_at_the_reference_from_the_cell's_pressure_r2SCAN_ang3": 4.8, "clean_fault_r2SCAN": {"energy_mJ_per_m2": 1026, "expansion_along_the_normal_ang": 0.11, "volume_for_each_site_ang3": 13.57}, "perfect_crystal_r2SCAN": {"space_group": "P6_3/mmc (194)", "unstrained_cell_to_which_the_indices_refer": {"a_ang": 2.704, "b_ang": 2.704, "c_ang": 4.263, "alpha": 90.0, "beta": 90.0, "gamma": 120.0}, "bulk_modulus_at_fixed_shape_and_sites_GPa": 338}, "structures_r2SCAN": {"about": "The atoms are those nearest the guest, in Å from it, with z along the fault's normal.", "cell_ang": [[8.113, -4.684, 0.0], [0.0, 9.368, 0.0], [0.0, 0.874, 21.427]], "at_a_height_of_-1.15_ang": ["Cd 0.000 0.000 0.000", "Ru -1.416 0.100 2.288", "Ru 1.416 0.100 2.288", "Ru -1.366 -0.795 -2.244", "Ru 1.366 -0.795 -2.244", "Ru 0.000 1.592 -2.263", "Ru -1.387 -2.419 -0.065", "Ru 1.387 -2.419 -0.065", "Ru 2.795 -0.016 -0.096", "Ru -2.795 -0.016 -0.096", "Ru 1.398 2.424 -0.063", "Ru -1.398 2.424 -0.063", "Ru 0.000 -2.251 2.224", "Ru 0.000 2.393 2.191", "Ru 2.684 1.550 -2.185", "Ru -2.684 1.550 -2.185", "Ru 0.000 -3.113 -2.206", "Ru -2.703 -2.240 2.224", "Ru 2.703 -2.240 2.224", "Ru 2.714 2.418 2.220", "Ru -2.714 2.418 2.220", "Ru 0.000 0.000 -4.318", "Ru 0.000 0.873 4.322", "Ru 4.053 0.096 2.221", "Ru -4.053 0.096 2.221", "Ru 4.055 2.332 -0.098", "Ru -4.055 2.332 -0.098", "Ru 0.000 -4.684 -0.134", "Ru 4.056 -0.789 -2.216", "Ru -4.056 -0.789 -2.216"], "at_the_reference": ["Cd 0.000 0.000 0.000", "Ru 0.000 -1.596 -2.202", "Ru 1.382 0.797 -2.204", "Ru -1.382 0.797 -2.204", "Ru 0.000 -1.589 2.210", "Ru 1.377 0.794 2.211", "Ru -1.377 0.794 2.211", "Ru 1.375 2.386 0.009", "Ru -1.378 -2.385 0.012", "Ru 1.378 -2.385 0.012", "Ru -1.375 2.386 0.009", "Ru 2.755 -0.002 0.011", "Ru -2.755 -0.002 0.011", "Ru -2.699 -1.557 -2.120", "Ru 2.699 -1.557 -2.120", "Ru 0.000 3.117 -2.121", "Ru -2.698 -1.557 2.133", "Ru 2.698 -1.557 2.133", "Ru 0.000 3.115 2.132", "Ru 0.000 -0.002 -4.266", "Ru 0.000 -0.001 4.267", "Ru -2.708 3.123 -2.131", "Ru -1.352 -3.907 -2.133", "Ru 1.352 -3.907 -2.133", "Ru 2.708 3.126 2.145", "Ru -2.708 3.126 2.145", "Ru 1.352 -3.910 2.146", "Ru 0.000 -4.682 0.012", "Ru 4.056 2.341 0.012", "Ru -4.056 2.341 0.012"]}, "notes_on_the_results": {"doubts": ["The two farthest sites differ by 0.133 eV, or 15% of the largest energy near the fault, so the reference is that uncertain."]}, "run_times": ["r²SCAN relaxation of the perfect crystal, in the DFT code (2 atoms): 19 s on 8 vCPUs (AMD EPYC).", "r²SCAN single points of the perfect crystal, in the DFT code (10 atoms): 38 s on 8 vCPUs (AMD EPYC).", "r²SCAN relaxations and single points along a slip, in the DFT code, 2 runs (10 atoms): 110 to 1,107 s each on 16 vCPUs (AMD EPYC).", "a search of a guest's sites and forms on the learned potential PET-MAD (120 atoms): 75 s on 16 vCPUs (AMD EPYC).", "r²SCAN runs of the wide cell without a guest, in the DFT code, 2 runs (120 atoms): 158 to 1,197 s each on 16 vCPUs (AMD EPYC).", "r²SCAN relaxation and single point of a guest at one site, in the DFT code, 5 runs (120 atoms): 2,229 to 3,236 s each on 16 vCPUs (AMD EPYC, Intel Xeon).", "PBEsol search for the perfect crystal's volume, in the DFT code (2 atoms): 7 s on 8 vCPUs (AMD EPYC).", "PBEsol single points on r²SCAN's structures, in the DFT code, 3 runs (120 atoms): 852 to 983 s each on 16 vCPUs (AMD EPYC).", "RPBE search for the perfect crystal's volume, in the DFT code (2 atoms): 9 s on 8 vCPUs (AMD EPYC).", "RPBE single points on r²SCAN's structures, in the DFT code, 3 runs (120 atoms): 856 to 1,000 s each on 16 vCPUs (AMD EPYC)."]}